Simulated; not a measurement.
{"reaction": "MoOF4 + SiH(OSiH3)3 → MoH(O)F3 + SiF(OSiH3)3", "site": "SiH(OSiH3)3 stands for a hydride. The surface is silica.", "what": "Exchange. It breaks Mo–F and Si–H, and makes Mo–H and Si–F.", "about": "In area-selective deposition, unwanted growth often starts at a few sites or flaws of the surface that should stay bare. This is one first reaction at such a site, of a precursor, a fragment of one, an inhibitor, a co-reactant or a by-product. The second reactant is a small molecule that stands for one site of a surface, and its other groups only cap the bonds that would go on into the solid. It's free in the gas, so it lacks the solid's stiffness, crowding and neighbouring sites, and a cap that bends round and binds can set a value or a trend. Each molecule is taken as a monomer, though some dimerise, as many of Al's do. The entropies and rates are those of two free molecules, so they don't give a chance of sticking to a surface. The reaction was listed by rule, so the same pair may react faster in another way, and its molecules may never have been made. A complex may be held by a cap, and needn't be the lowest. Formulas show which atoms were joined at the start, and no multiple bonds.", "method": {"program": "PySCF 2.15.1, in Gaussian basis sets with density fitting. Elements beyond Kr have scalar-relativistic core potentials, and lighter ones no relativity.", "search": "The learned potential OrbMol-v2 searched each molecule's shapes, conformers and spins. It sought the path from random guesses with the bonds half made, and by drawing the free molecules together, and followed each saddle down on both sides. Isomers of one complex are taken to interconvert freely.", "structures": "The lowest few forms of each molecule and the lowest path's saddles were relaxed in ωB97X-D3(BJ), in def2-TZVP with def2-SVP on C and H. So were that path's intermediates, and the reactants' complex and the deepest one where the potential binds them by over 34 kJ/mol, in one whole spin. That functional also gave the harmonic vibrations (by finite differences), the dipoles, the Mayer bond orders and the Hirshfeld charges, whose free atoms are spherical, spin-restricted Hartree–Fock ones. A structure that is marked as repeated is ωB97X-V's instead, as are its vibrations.", "energies": "Single points on those structures in def2-TZVPD, with no counterpoise correction. ωB97M-V is the main method, and each molecule has the spin that is lowest in it. Open shells are unrestricted, and so is a singlet saddle, pair's complex or molecule with a partly filled d shell, where ωB97X-D3(BJ) finds that lower. Those states were tested for stability only in that functional, from which the others start. The d⁰ molecules of Cr, Ru and Os were tested too, unless a doubt says otherwise, but are taken as open shells only where all four functionals prefer that by 8 kJ/mol or more, since exact exchange favours it. Other singlet molecules are restricted and untested. r²SCAN has no exact exchange, and usually puts barriers too low. Spin–orbit coupling is left out, but for the levels of free O, OH and halogen atoms, which are from separate first-order PBE0 runs in our DFT code.", "CCSD(T)": "On restricted Hartree–Fock orbitals with a frozen core, in def2-TZVPP, plus MP2's change on going to def2-QZVPP. It isn't extrapolated to a complete basis. Transition metals' outer s and p shells, and the d shells of Ga to Br and In to I, are correlated in these valence bases with no counterpoise correction, which overbinds their saddles and complexes (by up to 26 kJ/mol, or 39%, in a few tests in MP2).", "thermal_terms": "Ideal gases at 1 bar, of rigid rotors with unscaled harmonic vibrations, each in one conformer. The entropy of modes under about 100 cm⁻¹ is damped by Grimme's formula. All the methods share these terms.", "rates": "Transition-state theory from the free reactants over each saddle, with Eckart's tunnelling. That is in series with their meeting, as hard spheres 5 Å across, and with the products' parting, by detailed balance with such a meeting (or for a single product, with its falling apart at kT/h). They're forward rates, in the limit of high pressure, with any complex in a steady state. An error of 10 kJ/mol changes one eightfold at 300 °C. The shared entropies' error can be tenfold too, and isn't in the spread."}, "known_errors": ["Against measurements on small molecules, ωB97M-V missed three of our five marks. Its reaction enthalpies are off by 7 kJ/mol on average (8%) in 27 cases with no transition metal, which passed, and by 20 (24%) in 14 with one, which missed. Its 16 rates of abstraction are off threefold on average, which passed. Its 12 other rates are off twentyfold, and their changes between like cases by 106%, which missed. The worst are its only two of transition metals: Ti(NMe2)4 with NH3 is ten million times too slow, for no known reason, and Fe(CO)4 with H2, which changes spin, 20,000 times too fast. Its 20 activation energies are off by 7 kJ/mol (42%), which missed. In that order CCSD(T), which lacks that Ti case, is off by 6%, 16%, elevenfold, eightfold and 21%. Four more cases have no calculated rate. Nearly all the rates are of silanes and germanes, and none is of Mo, W, Ru, Rh or Ir, nor of an exchange between centres, a silylation, an addition to an oxo or a transfer of O.", "In 47 random cases with a rate, most of them small, a separate search from other random starts gave one over ten times higher in 1 (2%), by 300,000 times, and over ten times lower in 2.", "DFT refines only the potential's lowest saddle for a stage, unless that fails. ", "No site's model was checked against a measurement on a surface. So a small difference between two sites may be chance."], "molecules": {"MoOF4": {"spin": "singlet", "reacting_bonds": ["Mo–F 1.84 Å, order 0.90"], "charges_e": ["Mo +1.13"], "dipole_D": 0.24, "symmetry_number": 4}, "SiH(OSiH3)3": {"spin": "singlet", "reacting_bonds": ["Si–H 1.47 Å, order 0.97"], "charges_e": ["Si +0.56"], "dipole_D": 0.9, "symmetry_number": 3}, "MoH(O)F3": {"spin": "singlet", "reacting_bonds": ["Mo–H 1.68 Å, order 0.92"], "charges_e": ["Mo +1.02"], "dipole_D": 0.42, "symmetry_number": 1}, "SiF(OSiH3)3": {"spin": "singlet", "reacting_bonds": ["Si–F 1.58 Å, order 1.22"], "charges_e": ["Si +0.63"], "dipole_D": 2.32, "symmetry_number": 3}}, "reaction_enthalpy_at_298_K_kJ_mol": {"ωB97M-V": -49.0, "PW6B95-D3(BJ)": -43.6, "PBE0-D3(BJ)": -41.1, "r²SCAN-D4": -29.8, "CCSD(T)": -51.4, "range": "21.6 kJ/mol, 50% of their mean size", "signs": "agree"}, "of_which_zero_point_kJ_mol": -1.1, "reaction_entropy_at_298_K_J_mol_K": 16.7, "ωB97M-V_reaction_free_energy_at_1_bar_kJ_mol": {"100 °C": -55.2, "200 °C": -56.9, "300 °C": -58.6, "400 °C": -60.2}, "paths": [{"whole_spin": "singlet", "tries": 224, "path": "The lowest found. A lower one may exist.", "stages": [{"repeated": "So it was repeated in ωB97X-V, which gave any structure and vibrations here. ", "imaginary_mode_cm-1": "144i", "enthalpy_over_the_free_reactants_at_298_K_kJ_mol": {"ωB97M-V": 57.7, "PW6B95-D3(BJ)": 52.8, "PBE0-D3(BJ)": 59.1, "r²SCAN-D4": 56.2, "range": "6.3 kJ/mol, 11% of their mean size", "signs": "agree"}, "of_which_zero_point_kJ_mol": 2.3, "entropy_at_298_K_J_mol_K": -183.8, "parting": ["Mo–F 2.10 Å, order 0.35", "Si–H 1.66 Å, order 0.40"], "forming": ["Mo–H 1.85 Å, order 0.50", "Si–F 2.01 Å, order 0.40"], "other_bonds_between_the_two": ["Mo–Si 3.05 Å, order 0.23"], "charge_on_the_first_reactants_atoms_e": 0.03, "structure_Å": "Mo 0.00 0.00 0.00; F 0.39 -1.29 -1.24; F 0.95 1.34 -0.79; F -1.62 0.27 -1.31; F -1.05 1.07 1.05; O 0.92 -0.61 1.21; Si -2.39 -1.45 -3.60; H -2.91 -2.56 -4.43; H -3.10 -0.19 -3.94; H -0.94 -1.29 -3.81; O -2.71 -1.86 -2.02; Si -2.75 -1.21 -0.54; H -1.36 -1.19 0.36; O -3.13 -2.48 0.41; Si -3.33 -4.10 0.22; H -2.07 -4.72 -0.28; H -4.43 -4.39 -0.73; H -3.65 -4.66 1.56; O -3.83 -0.09 -0.15; Si -4.28 1.46 -0.52; H -3.34 2.44 0.08; H -5.64 1.65 0.04; H -4.32 1.64 -2.00"}], "lowest_complexes_found": [{"what": "the products' complex", "enthalpy_over_the_free_reactants_at_298_K_kJ_mol": {"ωB97M-V": -88.6, "PW6B95-D3(BJ)": -84.7, "PBE0-D3(BJ)": -73.7, "r²SCAN-D4": -68.2, "range": "20.4 kJ/mol, 26% of their mean size", "signs": "agree"}, "entropy_at_298_K_J_mol_K": -155.1, "parting": ["Mo–F 2.53 Å, order 0.14", "Si–H 3.57 Å, order 0.00"], "forming": ["Mo–H 1.69 Å, order 0.92", "Si–F 1.62 Å, order 0.96"], "charge_on_the_first_reactants_atoms_e": -0.09}, {"what": "the reactants' complex", "enthalpy_over_the_free_reactants_at_298_K_kJ_mol": {"ωB97M-V": -59.4, "PW6B95-D3(BJ)": -59.8, "PBE0-D3(BJ)": -50.9, "r²SCAN-D4": -54.2, "range": "8.9 kJ/mol, 16% of their mean size", "signs": "agree"}, "entropy_at_298_K_J_mol_K": -177.1, "parting": ["Mo–F 1.86 Å, order 0.85", "Si–H 1.46 Å, order 0.99"], "forming": ["Mo–H 3.51 Å, order 0.00", "Si–F 2.95 Å, order 0.00"], "other_bonds_between_the_two": ["Mo–O 2.40 Å, order 0.22"], "charge_on_the_first_reactants_atoms_e": -0.03}]}], "rates": {"°C": [100, 200, 300, 400], "log10_rate_constant_cm3_per_molecule_and_s": {"ωB97M-V": [-24.2, -22.3, -21.1, -20.2], "PW6B95-D3(BJ)": [-23.5, -21.8, -20.6, -19.8], "PBE0-D3(BJ)": [-24.3, -22.5, -21.2, -20.3], "r²SCAN-D4": [-23.9, -22.1, -20.9, -20.1], "range": [0.8, 0.7, 0.6, 0.5]}, "ωB97M-V_log10_chance_per_collision": [-14.5, -12.7, -11.5, -10.7], "ωB97M-V_limited_at_300_°C_by": "a saddle", "ωB97M-V_tunnelling_factor_at_the_highest_saddle": [1.0, 1.0, 1.0, 1.0]}, "doubts": ["Some of these results are doubtful; see the notes after them."], "notes_on_the_results": {"doubts": ["On the potential the singlet saddle's descent towards the reactants stops in a strained form, about 32 kJ/mol over them. The way between the two wasn't sought, so the barrier may be higher."]}, "run_times": ["search over shapes, conformers and spins, with the learned potential OrbMol-v2, 4 runs (6 to 17 atoms): 17 to 73 s each on 4 vCPUs (AMD EPYC, Intel Xeon).", "ωB97X-D3(BJ) relaxations and vibrations, and single points in four functionals, in PySCF, 3 runs (6 to 17 atoms): 120 to 1,118 s each on 8 vCPUs (AMD EPYC).", "ωB97X-D3(BJ) relaxations and vibrations, and single points in four functionals, in PySCF (17 atoms): 857 s on 16 vCPUs (AMD EPYC).", "search for a reaction's path, with the learned potential OrbMol-v2, 2 runs (23 atoms): 780 to 788 s each on 16 vCPUs (AMD EPYC, Intel Xeon).", "ωB97X-D3(BJ) saddle search and vibrations, and single points in four functionals, in PySCF (23 atoms): 2,571 s on 32 vCPUs (Intel Xeon).", "ωB97X-V saddle search and vibrations, and single points in four functionals, in PySCF (23 atoms): 4,023 s on 32 vCPUs (AMD EPYC).", "ωB97X-D3(BJ) relaxation of a complex, its vibrations, and single points in four functionals, in PySCF, 2 runs (23 atoms): 3,919 to 4,509 s each on 32 vCPUs (AMD EPYC).", "CCSD(T) in a triple-zeta basis, and MP2 in that and a quadruple-zeta one, in PySCF, 2 runs (6 atoms): 300 to 485 s each on 8 vCPUs (AMD EPYC, Intel Xeon).", "CCSD(T) in a triple-zeta basis, and MP2 in that and a quadruple-zeta one, in PySCF (17 atoms): 1,438 s on 16 vCPUs (AMD EPYC).", "CCSD(T) in a triple-zeta basis, and MP2 in that and a quadruple-zeta one, in PySCF (17 atoms): 2,596 s on 32 vCPUs (AMD EPYC)."]}